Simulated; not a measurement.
{"material": "P-3m1 HfS₂(0001) on P-1 In₄Sn₃O₁₂(01-1)", "family": "junctions of semiconductors and insulators", "design": {"substrate": "In4Sn3O12", "film": "HfS2", "fit": 1}, "method": "One abrupt interface between two stoichiometric slabs in vacuum, at 0 K, with the film strained to the substrate. Indices are on the axes of each space group's standard setting. Each crystal was relaxed beforehand in r²SCAN+rVV10 in VASP. The learned potential PET-MAD ranked its faces and endings, and with D3 chose the arrangement, and but for magnetic metals and some other magnets set the film's thinning and inner displacements and each slab's far face, which DFT holds as they are. r²SCAN+rVV10 in our DFT code (PAW, 480 eV, dipole correction) relaxed up to 6 Å on each side of the interface, and the same atoms of each slab alone, for up to three pairs of endings. The values are those of the pair with the highest work of separation less the cost of its two cuts, which is the potential's less what the bare slabs gain in DFT. Band edges are those of the unstrained bulk crystals in HSE06, plus any spin–orbit shift from r²SCAN in VASP, lined up by the atoms' potentials in each slab's middle, and followed to the interface along any field there.", "check_against_measurements": {"summary": "The valence offsets were compared with published measurements on 103 pairs, whatever face was measured, and the conduction offsets on 40, many of them derived from measured gaps. They were 0.91 and 0.93 eV off (root mean square). Half of the valence offsets were within 0.38 eV, but 19 missed by over 1 eV, and the worst by 3.9 eV. Sorted afterwards, those with a face that is said to be made neutral by a partly filled plane, or with a warning of a field, did no better than predicting no change, and those with a gap of over 6 eV were about 1.2 eV off. The work and the dipole are unchecked. About a fifth of the library was added after this comparison: most of its magnets, ordered alloys and semimetals, every crystal of over 24 atoms, and those with Pr, Nd or a noble gas.", "properties": {"valence offset": {"bar": "missed, with a mean error in a change of 0.92 eV, against a bar of 0.35 and 1.76 for predicting no change", "least_change_taken_as_resolved": "0.95 eV"}, "conduction offset": {"bar": "missed, with a mean error in a change of 0.70 eV, against a bar of 0.35 and 1.42 for predicting no change", "least_change_taken_as_resolved": "0.95 eV"}}}, "warnings": ["Only those faces of In₄Sn₃O₁₂ that have small cells were tried, so it may have one of lower energy.", "In₄Sn₃O₁₂ is an ordered cell, which stands for a crystal whose mixed atoms are usually disordered.", "Nothing tests how far the two crystals would react in time, or whether this interface could be grown. Other faces, endings or oxygen contents can give very different values."], "substrate": {"formula": "In4Sn3O12", "space_group": "P-1", "lattice_lengths_A": [6.178, 6.266, 12.492], "face": "(01-1)", "cells_in_the_ending": 1, "outer_planes_before_relaxing": "O₄, O₂ at 0.6 Å, InSn₃ at 0.9 Å, In₃O at 1.2 Å", "on_the_relaxed_bare_face": "each element's outermost atom lies at a depth of 0.0 Å for O, 0.8 Å for In and 1.0 Å for Sn", "hse06_gap_eV": 2.78, "r2scan_rvv10_gap_without_spin_orbit_coupling_eV": 1.78, "spin_orbit_coupling_included": true, "bare_ionisation_energy_eV": 8.23, "bare_electron_affinity_eV": 5.45}, "film": {"formula": "HfS2", "space_group": "P-3m1", "lattice_lengths_A": [3.63, 3.63, 5.885], "face": "(0001)", "cells_in_the_ending": 1, "outer_planes_before_relaxing": "S, Hf at 1.4 Å, S at 2.9 Å", "on_the_relaxed_bare_face": "each element's outermost atom lies at a depth of 0.0 Å for S and 1.5 Å for Hf", "note": "The lattice lengths are the unstrained crystal's, and the bare levels the strained film's.", "hse06_gap_eV": 1.85, "r2scan_rvv10_gap_without_spin_orbit_coupling_eV": 1.33, "spin_orbit_coupling_included": true, "bare_ionisation_energy_eV": 6.79, "bare_electron_affinity_eV": 4.94}, "fit": "7 cells of HfS₂(0001) on 1 of In₄Sn₃O₁₂(01-1), with [1-100] along [100], in 78.2 Å² and 236 atoms; the film is strained by −0.4% and −1.7% in the plane and +0.8% along its normal", "values": {"valence_offset_eV": 0.92, "conduction_offset_eV": -0.02, "work_of_separation_J_per_m2": 0.44, "shortest_distance_across_A": 3.03, "interface_dipole_eV": -0.52, "alignment": "between types I and II, as the two conduction edges are nearly level"}, "standard_errors": {}, "definitions": {"valence_offset_eV": "The film's valence edge less the substrate's.", "conduction_offset_eV": "The film's conduction edge less the substrate's.", "work_of_separation_J_per_m2": "The energy to part the interface into two relaxed slabs, with the film still strained.", "shortest_distance_across_A": "The shortest distance between an atom of the substrate and one of the film.", "interface_dipole_eV": "How far joining raises the film's levels against the substrate's, from where a common vacuum level puts them."}, "search": ["the learned potential PET-MAD, with D3's dispersion, relaxed 32 placings of 2 pairs of endings, and has a work of separation of 0.44 J/m² for this one", "In₄Sn₃O₁₂ ends, before relaxing and in one cell of its face, in O₄, O₂ at 0.6 Å, InSn₃ at 0.9 Å, In₃O at 1.2 Å", "HfS₂ ends, before relaxing and in one cell of its face, in S, Hf at 1.4 Å, S at 2.9 Å"], "other_endings": ["in the same DFT with In₄Sn₃O₁₂ ending in O₂, O₃ at 0.4 Å, In₃O at 0.9 Å, InSn₃ at 1.2 Å, which ranks 0.02 J/m² behind: valence offset +0.79 eV, conduction offset −0.14 eV, dipole −0.56 eV and work of separation 0.44 J/m², with a bare ionisation energy of 8.14 eV for In₄Sn₃O₁₂ and S–In nearest across (its joined cell's furthest atom, of O, moved 0.31 Å)"], "bonding": "shortest distance across 3.03 Å (S–O, the film's atom first); contacts within 1.17 times their covalent radii and 0.7 Å of both atoms' shortest: none", "structure": {"cell_A": [[6.178, 0.0, 0.0], [-3.084, 12.652, 0.0], [0.0, 0.0, 60.48]], "symbols": "O O O O O O In Sn Sn Sn In In In O O O O O O O O O O O O In In In Sn Sn Sn In O O O O O O O O O O O O In Sn Sn Sn In In In O O O O O O O O O O O O In In In Sn Sn Sn In O O O O O O O O O O O O In Sn Sn Sn In In In O O O O O O O O O O O O In In In Sn Sn Sn In O O O O O O O O O O O O In Sn Sn Sn In In In O O O O O O O O O O O O In In In Sn Sn Sn In O O O O O O S Hf S S Hf S S Hf S S Hf S S Hf S S Hf S S Hf S S Hf S S Hf S S Hf S S Hf S S Hf S S Hf S S Hf S S Hf S S Hf S S Hf S S Hf S S Hf S S Hf S S Hf S S Hf S S Hf S S Hf S S Hf S S Hf S S Hf S S Hf S", "substrate_atoms": 152, "positions_from_the_learned_potential_A": [[-0.54, 9.84, 7.45], [2.55, 8.16, 7.65], [2.65, 11.39, 7.87], [-0.32, 6.12, 7.69], [-0.23, 3.13, 7.92], [2.62, 4.43, 7.95], [-1.49, 8.03, 8.24], [-1.58, 11.31, 8.47], [4.68, 4.65, 8.45], [1.66, 2.68, 8.48], [1.66, 6.46, 8.5], [5.01, 0.62, 8.57], [1.42, 9.78, 8.52], [1.01, 0.75, 8.33], [3.59, 2.14, 8.92], [0.28, 11.83, 9.1], [3.77, 6.38, 9.29], [-2.11, 9.63, 9.53], [0.41, 8.1, 9.51], [4.87, 4.27, 10.44], [1.38, 2.7, 10.49], [1.46, 5.96, 10.67], [5.05, 0.69, 10.73], [1.71, 10.18, 10.8], [-1.81, 11.83, 10.97], [3.82, 2.56, 11.15], [0.4, 11.73, 11.27], [3.54, 6.0, 11.39], [3.61, 9.85, 11.46], [0.72, 7.9, 11.5], [0.68, 1.05, 11.59], [0.52, 4.42, 11.68], [2.8, 7.98, 11.81], [-0.61, 9.43, 12.01], [-0.72, 6.42, 12.16], [2.7, 1.1, 12.21], [2.88, 4.14, 12.33], [-0.46, 2.64, 12.43], [0.62, 11.61, 13.38], [3.42, 10.1, 13.47], [0.54, 0.47, 13.59], [0.84, 7.83, 13.65], [0.72, 4.87, 13.82], [3.47, 6.27, 14.05], [-0.4, 9.86, 14.14], [2.54, 0.57, 14.25], [-0.62, 6.39, 14.28], [2.65, 4.39, 14.36], [2.73, 8.27, 14.45], [-0.27, 2.49, 14.51], [2.48, 11.67, 14.61], [1.9, 2.48, 14.69], [4.56, 4.04, 14.97], [4.38, 0.96, 15.02], [-1.37, 8.28, 15.1], [-1.15, 11.54, 15.33], [1.44, 9.92, 15.42], [-0.31, 6.17, 16.28], [2.28, 4.56, 16.38], [2.5, 7.82, 16.61], [-0.16, 2.48, 16.69], [2.75, 12.05, 16.74], [2.31, 0.96, 17.02], [4.83, 4.43, 17.09], [4.49, 0.95, 17.2], [-1.59, 7.83, 17.26], [-1.52, 11.71, 17.35], [1.75, 9.7, 17.43], [1.67, 2.87, 17.45], [1.53, 6.24, 17.56], [-2.34, 9.83, 17.65], [0.42, 11.22, 17.89], [0.3, 8.26, 18.06], [3.68, 2.97, 18.12], [3.89, 5.99, 18.23], [0.52, 4.49, 18.33], [4.71, 0.8, 19.28], [-1.75, 11.94, 19.38], [1.55, 2.31, 19.49], [1.85, 9.67, 19.55], [1.73, 6.72, 19.72], [-1.7, 8.11, 19.95], [0.61, 11.7, 20.05], [3.56, 2.41, 20.15], [0.39, 8.24, 20.18], [3.66, 6.23, 20.26], [-2.44, 10.11, 20.35], [0.74, 4.33, 20.41], [0.39, 0.86, 20.52], [2.91, 4.32, 20.59], [-0.6, 5.89, 20.87], [5.39, 2.8, 20.92], [-0.36, 10.12, 21.0], [2.94, 0.73, 21.23], [2.45, 11.76, 21.33], [0.7, 8.02, 22.19], [3.29, 6.4, 22.28], [3.52, 9.66, 22.51], [0.85, 4.32, 22.59], [0.67, 1.24, 22.64], [3.33, 2.81, 22.92], [-0.33, 6.27, 23.0], [-0.68, 2.8, 23.1], [-0.58, 9.67, 23.16], [2.58, 0.9, 23.25], [2.76, 11.54, 23.33], [2.68, 4.72, 23.36], [2.54, 8.08, 23.46], [-1.33, 11.67, 23.56], [4.51, 0.41, 23.79], [1.31, 10.11, 23.96], [4.69, 4.82, 24.02], [-1.28, 7.83, 24.13], [1.53, 6.33, 24.23], [-0.49, 2.65, 25.19], [2.35, 1.15, 25.27], [2.53, 4.18, 25.41], [2.87, 11.51, 25.44], [2.75, 8.52, 25.59], [-0.65, 9.96, 25.79], [4.7, 0.88, 25.93], [4.55, 4.23, 26.04], [1.43, 10.05, 26.09], [-1.47, 8.08, 26.14], [-1.4, 11.94, 26.2], [1.72, 6.16, 26.35], [1.42, 2.72, 26.49], [3.94, 6.11, 26.66], [0.42, 7.72, 26.79], [0.17, 4.56, 26.92], [0.68, 11.98, 26.91], [3.83, 2.59, 27.14], [0.36, 1.01, 27.17], [1.73, 9.84, 28.07], [-1.9, 8.31, 28.07], [-1.64, 11.54, 28.29], [1.86, 6.07, 28.51], [1.63, 3.11, 28.74], [4.23, 4.52, 29.29], [0.7, 8.15, 29.02], [0.23, 4.64, 29.12], [0.48, 11.47, 29.07], [3.56, 2.6, 29.18], [0.56, 0.64, 29.14], [3.72, 6.6, 29.09], [3.63, 9.91, 29.33], [2.62, 0.81, 29.62], [5.45, 2.12, 29.68], [2.46, 11.81, 29.87], [-0.52, 6.57, 29.71], [-0.4, 9.76, 29.94], [2.66, 8.1, 30.09], [-1.51, 11.73, 53.03], [-0.49, 9.91, 51.58], [3.63, 9.92, 50.12], [-1.53, 11.73, 47.11], [-0.51, 9.92, 45.66], [3.6, 9.92, 44.21], [-1.53, 11.73, 41.18], [-0.51, 9.92, 39.73], [3.6, 9.92, 38.27], [-1.56, 11.75, 35.33], [-0.53, 9.92, 33.89], [3.59, 9.96, 32.43], [1.58, 2.69, 53.03], [2.6, 0.88, 51.58], [0.54, 0.88, 50.12], [1.55, 2.69, 47.11], [2.57, 0.89, 45.66], [0.51, 0.89, 44.21], [1.55, 2.69, 41.18], [2.57, 0.89, 39.73], [0.51, 0.89, 38.27], [1.51, 2.71, 35.24], [2.55, 0.86, 33.84], [0.5, 0.85, 32.38], [4.66, 0.88, 53.03], [2.6, 11.72, 51.58], [0.54, 11.73, 50.12], [4.64, 0.89, 47.11], [2.58, 11.73, 45.66], [0.51, 11.73, 44.21], [4.64, 0.89, 41.18], [2.58, 11.73, 39.73], [0.51, 11.73, 38.27], [4.62, 0.94, 35.27], [2.55, 11.73, 33.88], [0.49, 11.71, 32.43], [1.58, 6.31, 53.03], [2.6, 4.49, 51.58], [0.54, 4.5, 50.12], [1.56, 6.31, 47.11], [2.58, 4.5, 45.66], [0.51, 4.5, 44.21], [1.56, 6.31, 41.18], [2.58, 4.5, 39.73], [0.51, 4.5, 38.27], [1.53, 6.29, 35.25], [2.56, 4.5, 33.8], [0.49, 4.5, 32.29], [4.66, 4.5, 53.03], [-0.49, 2.68, 51.58], [3.62, 2.69, 50.12], [4.64, 4.5, 47.11], [-0.51, 2.69, 45.66], [3.6, 2.69, 44.21], [4.64, 4.5, 41.18], [-0.51, 2.69, 39.73], [3.6, 2.69, 38.27], [4.63, 4.48, 35.22], [-0.53, 2.69, 33.75], [3.55, 2.68, 32.32], [1.58, 9.92, 53.03], [2.6, 8.11, 51.58], [0.54, 8.11, 50.12], [1.56, 9.92, 47.11], [2.58, 8.12, 45.66], [0.51, 8.12, 44.21], [1.56, 9.92, 41.18], [2.58, 8.12, 39.73], [0.51, 8.12, 38.27], [1.55, 9.9, 35.31], [2.54, 8.11, 33.79], [0.46, 8.15, 32.41], [-1.51, 8.11, 53.03], [-0.49, 6.3, 51.58], [3.63, 6.31, 50.12], [-1.53, 8.12, 47.11], [-0.51, 6.31, 45.66], [3.6, 6.31, 44.21], [-1.53, 8.12, 41.18], [-0.51, 6.31, 39.73], [3.6, 6.31, 38.27], [-1.58, 8.08, 35.28], [-0.53, 6.32, 33.79], [3.58, 6.29, 32.36]], "relaxed_positions_A": [[-0.54, 9.84, 7.45], [2.55, 8.16, 7.65], [2.65, 11.39, 7.87], [-0.32, 6.12, 7.69], [-0.23, 3.13, 7.92], [2.62, 4.43, 7.95], [-1.49, 8.03, 8.24], [-1.58, 11.31, 8.47], [4.68, 4.65, 8.45], [1.66, 2.68, 8.48], [1.66, 6.46, 8.5], [5.01, 0.62, 8.57], [1.42, 9.78, 8.52], [1.01, 0.75, 8.33], [3.59, 2.14, 8.92], [0.28, 11.83, 9.1], [3.77, 6.38, 9.29], [-2.11, 9.63, 9.53], [0.41, 8.1, 9.51], [4.87, 4.27, 10.44], [1.38, 2.7, 10.49], [1.46, 5.96, 10.67], [5.05, 0.69, 10.73], [1.71, 10.18, 10.8], [-1.81, 11.83, 10.97], [3.82, 2.56, 11.15], [0.4, 11.73, 11.27], [3.54, 6.0, 11.39], [3.61, 9.85, 11.46], [0.72, 7.9, 11.5], [0.68, 1.05, 11.59], [0.52, 4.42, 11.68], [2.8, 7.98, 11.81], [-0.61, 9.43, 12.01], [-0.72, 6.42, 12.16], [2.7, 1.1, 12.21], [2.88, 4.14, 12.33], [-0.46, 2.64, 12.43], [0.62, 11.61, 13.38], [3.42, 10.1, 13.47], [0.54, 0.47, 13.59], [0.84, 7.83, 13.65], [0.72, 4.87, 13.82], [3.47, 6.27, 14.05], [-0.4, 9.86, 14.14], [2.54, 0.57, 14.25], [-0.62, 6.39, 14.28], [2.65, 4.39, 14.36], [2.73, 8.27, 14.45], [-0.27, 2.49, 14.51], [2.48, 11.67, 14.61], [1.9, 2.48, 14.69], [4.56, 4.04, 14.97], [4.38, 0.96, 15.02], [-1.37, 8.28, 15.1], [-1.15, 11.54, 15.33], [1.44, 9.92, 15.42], [-0.31, 6.17, 16.28], [2.28, 4.56, 16.38], [2.5, 7.82, 16.61], [-0.16, 2.48, 16.69], [2.75, 12.05, 16.74], [2.31, 0.96, 17.02], [4.83, 4.43, 17.09], [4.49, 0.95, 17.2], [-1.59, 7.83, 17.26], [-1.52, 11.71, 17.35], [1.75, 9.7, 17.43], [1.67, 2.87, 17.45], [1.53, 6.24, 17.56], [-2.34, 9.83, 17.65], [0.42, 11.22, 17.89], [0.3, 8.26, 18.06], [3.68, 2.97, 18.12], [3.89, 5.99, 18.23], [0.52, 4.49, 18.33], [4.71, 0.8, 19.28], [-1.75, 11.94, 19.38], [1.55, 2.31, 19.49], [1.85, 9.67, 19.55], [1.73, 6.72, 19.72], [-1.7, 8.11, 19.95], [0.61, 11.7, 20.05], [3.56, 2.41, 20.15], [0.39, 8.24, 20.18], [3.66, 6.23, 20.26], [-2.44, 10.11, 20.35], [0.74, 4.33, 20.41], [0.39, 0.86, 20.52], [2.91, 4.32, 20.59], [-0.6, 5.89, 20.87], [5.39, 2.8, 20.92], [-0.36, 10.12, 21.0], [2.94, 0.73, 21.23], [2.45, 11.76, 21.33], [0.7, 8.02, 22.19], [3.29, 6.4, 22.28], [3.52, 9.66, 22.51], [0.85, 4.32, 22.59], [0.67, 1.24, 22.64], [3.33, 2.81, 22.92], [-0.33, 6.27, 23.0], [-0.68, 2.8, 23.1], [-0.58, 9.67, 23.16], [2.58, 0.9, 23.25], [2.76, 11.54, 23.33], [2.68, 4.72, 23.36], [2.54, 8.08, 23.46], [-1.33, 11.67, 23.56], [4.51, 0.41, 23.79], [1.31, 10.11, 23.96], [4.69, 4.82, 24.02], [-1.28, 7.83, 24.13], [1.53, 6.33, 24.23], [-0.5, 2.65, 25.19], [2.35, 1.16, 25.27], [2.53, 4.18, 25.4], [2.87, 11.5, 25.44], [2.76, 8.52, 25.59], [-0.64, 9.95, 25.79], [4.7, 0.88, 25.93], [4.55, 4.23, 26.03], [1.43, 10.05, 26.09], [-1.46, 8.08, 26.14], [-1.39, 11.94, 26.2], [1.72, 6.16, 26.34], [1.42, 2.72, 26.48], [3.95, 6.11, 26.66], [0.42, 7.72, 26.79], [0.16, 4.57, 26.92], [0.68, 11.98, 26.91], [3.83, 2.59, 27.14], [0.35, 1.01, 27.16], [1.73, 9.83, 28.07], [-1.92, 8.31, 28.06], [-1.64, 11.53, 28.28], [1.87, 6.08, 28.5], [1.63, 3.12, 28.73], [4.23, 4.52, 29.3], [0.7, 8.15, 29.02], [0.23, 4.65, 29.11], [0.48, 11.47, 29.06], [3.56, 2.61, 29.16], [0.56, 0.63, 29.13], [3.72, 6.6, 29.08], [3.63, 9.91, 29.33], [2.61, 0.82, 29.61], [5.44, 2.1, 29.67], [2.46, 11.81, 29.87], [-0.52, 6.57, 29.71], [-0.4, 9.77, 29.94], [2.67, 8.09, 30.1], [-1.51, 11.73, 53.03], [-0.49, 9.91, 51.57], [3.63, 9.92, 50.12], [-1.53, 11.73, 47.11], [-0.51, 9.92, 45.65], [3.6, 9.92, 44.2], [-1.53, 11.73, 41.18], [-0.51, 9.92, 39.72], [3.6, 9.92, 38.27], [-1.56, 11.74, 35.32], [-0.53, 9.92, 33.87], [3.59, 9.96, 32.42], [1.58, 2.69, 53.03], [2.6, 0.87, 51.57], [0.54, 0.88, 50.12], [1.55, 2.69, 47.11], [2.57, 0.88, 45.65], [0.51, 0.88, 44.2], [1.55, 2.69, 41.18], [2.57, 0.88, 39.72], [0.51, 0.88, 38.27], [1.52, 2.71, 35.25], [2.55, 0.87, 33.84], [0.5, 0.86, 32.38], [4.66, 0.88, 53.03], [2.6, 11.72, 51.57], [0.54, 11.72, 50.12], [4.64, 0.88, 47.11], [2.58, 11.73, 45.65], [0.51, 11.73, 44.2], [4.64, 0.88, 41.18], [2.58, 11.73, 39.72], [0.51, 11.73, 38.27], [4.62, 0.93, 35.27], [2.55, 11.73, 33.87], [0.49, 11.72, 32.42], [1.58, 6.3, 53.03], [2.6, 4.49, 51.57], [0.54, 4.49, 50.12], [1.56, 6.31, 47.11], [2.58, 4.5, 45.65], [0.51, 4.5, 44.2], [1.56, 6.31, 41.18], [2.58, 4.5, 39.72], [0.51, 4.5, 38.27], [1.53, 6.29, 35.25], [2.56, 4.5, 33.81], [0.5, 4.5, 32.29], [4.67, 4.5, 53.03], [-0.49, 2.68, 51.57], [3.62, 2.69, 50.12], [4.64, 4.5, 47.11], [-0.51, 2.69, 45.65], [3.6, 2.69, 44.2], [4.64, 4.5, 41.18], [-0.51, 2.69, 39.72], [3.6, 2.69, 38.27], [4.63, 4.48, 35.23], [-0.53, 2.69, 33.76], [3.56, 2.68, 32.33], [1.58, 9.92, 53.03], [2.6, 8.1, 51.57], [0.54, 8.11, 50.12], [1.56, 9.92, 47.11], [2.58, 8.11, 45.65], [0.51, 8.11, 44.2], [1.56, 9.92, 41.18], [2.58, 8.11, 39.72], [0.51, 8.11, 38.27], [1.55, 9.9, 35.3], [2.54, 8.11, 33.78], [0.47, 8.13, 32.4], [-1.51, 8.11, 53.03], [-0.49, 6.3, 51.57], [3.63, 6.3, 50.12], [-1.53, 8.11, 47.11], [-0.51, 6.31, 45.65], [3.6, 6.31, 44.2], [-1.53, 8.11, 41.18], [-0.51, 6.31, 39.72], [3.6, 6.31, 38.27], [-1.58, 8.08, 35.28], [-0.53, 6.32, 33.8], [3.58, 6.29, 32.35]], "largest_force_eV_per_A": 0.028}, "run_times": ["structure search with the learned potential PET-MAD and D3 (236 atoms): 928 s on 16 vCPUs (AMD EPYC).", "r²SCAN+rVV10 potentials and edges of a bulk crystal in our DFT code, 2 runs (3 to 38 atoms): 5 to 14 s each on 16 vCPUs (AMD EPYC).", "HSE06 band edges of a bulk crystal in our DFT code (38 atoms): 17 s on 60 vCPUs (AMD EPYC).", "HSE06 band edges of a bulk crystal in our DFT code (3 atoms): 8 s on 16 vCPUs (AMD EPYC).", "r²SCAN+rVV10 relaxation of a slab in our DFT code, 5 runs (84 to 236 atoms): 52 to 928 s each on 16 vCPUs (AMD EPYC).", "r²SCAN+rVV10 single point of a slab in our DFT code, 5 runs (84 to 236 atoms): 68 to 559 s each on 16 vCPUs (AMD EPYC, Intel Xeon)."]}